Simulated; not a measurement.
{"material": "amorphous Si₇₄Ta₂₆ oxide", "family": "silicate, aluminate and oxynitride glasses", "design": {"Al": 0, "Mg": 0, "Sr": 0, "La": 0, "Y": 0, "Sc": 0, "Ta": 26, "Ti": 0, "nitrogen": 0}, "nominal_atomic_percent": {"Si": 23.64, "Ta": 8.31, "O": 68.05}, "method": "One small cell of this glass, which a learned potential quenched from the melt. r²SCAN in the DFT code relaxed the atoms without spin, in a cell whose volume the potential had set, and HSE06 was run on the result. A gap lies between a cell's highest filled and lowest empty levels at Γ, so tail and defect states count. The formation energy is from the elements' crystals and O₂ and N₂ molecules, with no correction. The quench is many orders of magnitude faster than any real melt's, and the glass has no hydrogen or pores, so a deposited film may be denser or lighter. This composition may crystallise or unmix when it is really melted.", "check_against_measurements": "None of these values has been checked against measurements.", "atoms_in_the_cell": {"O": 53, "Si": 19, "Ta": 6}, "shows_crystalline_order": false, "formation_energy_ev_per_atom": -2.91, "r2scan_gap_ev": 4.655, "hse06_gap_ev": 5.82, "relaxation": {"converged": true, "steps": 8, "energy_change_ev": -0.15, "largest_force_left_ev_per_angstrom": 0.02}, "structure_from_the_learned_potential": {"cubic_cell_side_angstrom": 10.715, "positions_angstrom": {"O": [[2.122, 9.38, 2.706], [6.705, 2.917, 9.01], [2.538, 5.029, 0.7], [3.569, 7.347, 1.76], [1.116, 7.272, 1.09], [4.643, 9.518, 3.076], [6.733, 3.377, 0.951], [10.374, 3.701, 7.234], [5.578, 5.042, 5.612], [7.288, 8.976, 10.566], [2.832, 7.046, 9.847], [9.564, 7.646, 0.027], [5.845, 7.527, 4.063], [3.927, 9.679, 0.637], [4.773, 9.168, 5.759], [5.307, 9.984, 8.447], [9.298, 6.534, 8.403], [0.851, 4.977, 9.318], [3.755, 6.718, 6.27], [5.055, 5.585, 8.216], [9.016, 0.794, 4.592], [7.495, 0.581, 7.358], [9.104, 3.323, 2.042], [2.79, 3.222, 9.468], [6.05, 0.656, 10.333], [10.689, 9.75, 1.043], [7.841, 6.571, 6.012], [9.549, 1.339, 0.348], [6.796, 10.134, 4.302], [0.031, 8.278, 3.961], [0.642, 3.227, 0.489], [0.329, 2.36, 5.098], [7.099, 1.88, 3.147], [9.069, 9.261, 6.087], [4.404, 1.853, 7.872], [3.028, 8.77, 7.774], [10.099, 0.972, 7.125], [0.988, 8.784, 9.603], [0.021, 1.119, 2.632], [1.29, 6.934, 7.696], [3.397, 4.126, 6.944], [5.195, 7.502, 10.158], [2.326, 8.524, 5.202], [8.418, 6.978, 3.656], [10.456, 6.201, 5.848], [9.141, 9.675, 8.542], [0.876, 10.601, 4.731], [1.774, 2.095, 7.332], [8.909, 3.753, 10.192], [8.463, 10.505, 2.249], [7.101, 4.521, 3.346], [6.921, 7.468, 8.344], [6.873, 5.415, 10.021]], "Si": [[2.56, 6.646, 0.682], [5.957, 6.461, 9.192], [8.949, 10.536, 7.152], [3.542, 8.966, 2.056], [7.496, 3.276, 2.387], [7.275, 3.858, 10.199], [0.256, 8.373, 0.3], [2.039, 7.899, 8.731], [1.722, 4.09, 10.345], [10.604, 1.063, 4.244], [9.843, 0.282, 1.537], [1.355, 9.185, 4.124], [4.454, 5.354, 6.742], [3.486, 8.305, 6.278], [5.544, 9.108, 4.329], [3.097, 2.835, 7.904], [0.276, 2.284, 6.737], [9.771, 2.942, 0.588], [7.784, 0.464, 3.568]], "Ta": [[8.452, 8.126, 9.287], [5.468, 9.437, 10.209], [9.389, 7.571, 5.143], [6.866, 6.024, 4.515], [10.672, 5.561, 7.714], [6.056, 1.154, 8.518]]}}, "structure_relaxed_by_dft": {"cubic_cell_side_angstrom": 10.715, "positions_angstrom": {"O": [[2.145, 9.388, 2.708], [6.716, 2.913, 9.07], [2.55, 5.054, 0.666], [3.571, 7.35, 1.729], [1.121, 7.292, 1.057], [4.694, 9.464, 3.028], [6.754, 3.377, 1.021], [10.377, 3.703, 7.213], [5.543, 5.028, 5.656], [7.279, 9.031, 10.495], [2.816, 7.08, 9.814], [9.499, 7.64, 0.061], [5.839, 7.499, 4.161], [3.896, 9.686, 0.61], [4.741, 9.231, 5.733], [5.291, 10.004, 8.442], [9.373, 6.567, 8.382], [0.845, 5.002, 9.291], [3.824, 6.776, 6.351], [5.052, 5.534, 8.271], [9.045, 0.741, 4.563], [7.478, 0.593, 7.355], [9.125, 3.268, 2.086], [2.747, 3.219, 9.473], [6.047, 0.679, 10.32], [10.703, 9.75, 0.997], [7.861, 6.494, 6.026], [9.593, 1.353, 0.338], [6.821, 10.09, 4.279], [0.015, 8.335, 3.972], [0.642, 3.284, 0.506], [0.308, 2.354, 5.078], [7.1, 1.843, 3.171], [9.016, 9.245, 6.099], [4.392, 1.904, 7.884], [2.971, 8.832, 7.756], [10.083, 0.966, 7.102], [0.886, 8.711, 9.527], [0.047, 1.074, 2.631], [1.357, 6.896, 7.618], [3.326, 4.176, 6.985], [5.205, 7.534, 10.134], [2.33, 8.47, 5.173], [8.396, 6.976, 3.663], [10.449, 6.191, 5.789], [9.134, 9.697, 8.543], [0.933, 10.613, 4.749], [1.764, 2.093, 7.304], [8.904, 3.768, 10.246], [8.477, 10.515, 2.213], [7.179, 4.462, 3.446], [6.966, 7.404, 8.387], [6.85, 5.41, 10.102]], "Si": [[2.565, 6.666, 0.648], [5.958, 6.437, 9.225], [8.924, 10.536, 7.136], [3.545, 8.963, 2.027], [7.526, 3.246, 2.448], [7.275, 3.857, 10.268], [0.217, 8.352, 0.266], [2.014, 7.9, 8.686], [1.704, 4.127, 10.331], [10.627, 1.04, 4.239], [9.868, 0.283, 1.517], [1.372, 9.192, 4.119], [4.437, 5.357, 6.787], [3.481, 8.344, 6.281], [5.548, 9.088, 4.33], [3.06, 2.852, 7.914], [0.261, 2.286, 6.711], [9.787, 2.95, 0.619], [7.806, 0.434, 3.55]], "Ta": [[8.466, 8.138, 9.283], [5.45, 9.471, 10.191], [9.387, 7.564, 5.108], [6.866, 5.981, 4.582], [10.704, 5.577, 7.653], [6.042, 1.188, 8.527]]}}, "run_times": ["a learned potential's quench at 7 K/ps in LAMMPS, 4 melts to a run, 4 runs (397 to 404 atoms): 2,493 to 3,990 s each on 4 vCPUs (AMD EPYC, Intel Xeon).", "a learned potential's quench of 6 small cells in LAMMPS (78 atoms): 181 s on 4 vCPUs (AMD EPYC).", "r²SCAN relaxation, 6 runs (78 to 82 atoms): 32 to 181 s each on 16 vCPUs (AMD EPYC, Intel Xeon).", "r²SCAN single point, 6 runs (78 to 82 atoms): 8 to 17 s each on 16 vCPUs (Intel Xeon).", "HSE06 single point, 6 runs (78 to 82 atoms): 22 to 65 s each on 16 vCPUs (Intel Xeon)."]}